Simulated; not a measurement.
{"material": "I-42d CuAlTe₂(110) on Pm-3m SrZrO₃(110)", "family": "junctions of semiconductors and insulators", "design": {"substrate": "SrZrO3 Pm-3m", "film": "CuAlTe2", "fit": 1}, "method": "One abrupt interface between two stoichiometric slabs in vacuum, at 0 K, with the film strained to the substrate. Indices are on the axes of each space group's standard setting. Each crystal was relaxed beforehand in r²SCAN+rVV10 in VASP. The learned potential PET-MAD ranked its faces and endings, and with D3 chose the arrangement, and but for magnetic metals and some other magnets set the film's thinning and inner displacements and each slab's far face, which DFT holds as they are. r²SCAN+rVV10 in our DFT code (PAW, 480 eV, dipole correction) relaxed up to 6 Å on each side of the interface, and the same atoms of each slab alone, for up to three pairs of endings. The values are those of the pair with the highest work of separation less the cost of its two cuts, which is the potential's less what the bare slabs gain in DFT. Band edges are those of the unstrained bulk crystals in HSE06, plus any spin–orbit shift from r²SCAN in VASP, lined up by the atoms' potentials in each slab's middle, and followed to the interface along any field there.", "check_against_measurements": {"summary": "The valence offsets were compared with published measurements on 103 pairs, whatever face was measured, and the conduction offsets on 40, many of them derived from measured gaps. They were 0.91 and 0.93 eV off (root mean square). Half of the valence offsets were within 0.38 eV, but 19 missed by over 1 eV, and the worst by 3.9 eV. Sorted afterwards, those with a face that is said to be made neutral by a partly filled plane, or with a warning of a field, did no better than predicting no change, and those with a gap of over 6 eV were about 1.2 eV off. The work and the dipole are unchecked. About a fifth of the library was added after this comparison: most of its magnets, ordered alloys and semimetals, every crystal of over 24 atoms, and those with Pr, Nd or a noble gas.", "properties": {"valence offset": {"bar": "missed, with a mean error in a change of 0.92 eV, against a bar of 0.35 and 1.76 for predicting no change", "least_change_taken_as_resolved": "0.95 eV"}, "conduction offset": {"bar": "missed, with a mean error in a change of 0.70 eV, against a bar of 0.35 and 1.42 for predicting no change", "least_change_taken_as_resolved": "0.95 eV"}}}, "known_limit": "Our DFT code often warns that a k-mesh, which is shifted off Γ, lacks the crystal's symmetry. For 107 bulk crystals with that warning, the HSE06 gaps were within 0.1 eV of VASP's. Its effect on the slabs is untested.", "warnings": ["Nothing tests how far the two crystals would react in time, or whether this interface could be grown. Other faces, endings or oxygen contents can give very different values."], "caution": "Some of these results are doubtful; see the notes after them.", "substrate": {"formula": "SrZrO3", "space_group": "Pm-3m", "lattice_lengths_A": [4.14, 4.14, 4.14], "face": "(110)", "cells_in_the_ending": 1, "outer_planes_before_relaxing": "O, SrZrO at 1.5 Å, O₂ at 2.9 Å (the cut goes through a plane of O₂, and leaves it partly filled, with O)", "on_the_relaxed_bare_face": "each element's outermost atom lies at a depth of 0.0 Å for O, 0.9 Å for Sr and 0.9 Å for Zr", "hse06_gap_eV": 4.85, "r2scan_rvv10_gap_without_spin_orbit_coupling_eV": 3.9, "spin_orbit_coupling_included": true, "bare_ionisation_energy_eV": 7.03, "bare_electron_affinity_eV": 2.18}, "film": {"formula": "CuAlTe2", "space_group": "I-42d", "lattice_lengths_A": [6.017, 6.017, 11.96], "face": "(110)", "cells_in_the_ending": 1, "outer_planes_before_relaxing": "CuAlTe₂, CuAlTe₂ at 2.2 Å", "on_the_relaxed_bare_face": "each element's outermost atom lies at a depth of 0.0 Å for Te, 1.1 Å for Cu and 1.2 Å for Al", "note": "The lattice lengths are the unstrained crystal's, and the bare levels the strained film's.", "hse06_gap_eV": 2.11, "r2scan_rvv10_gap_without_spin_orbit_coupling_eV": 1.69, "spin_orbit_coupling_included": true, "bare_ionisation_energy_eV": 5.27, "bare_electron_affinity_eV": 3.16}, "fit": "1 cell of CuAlTe₂(110) on 2 of SrZrO₃(110), with [1-11] along [1-11], in 48.5 Å² and 106 atoms; the film is strained by −2.1% and −2.7% in the plane and +2.0% along its normal", "values": {"valence_offset_eV": 3.16, "conduction_offset_eV": 0.43, "work_of_separation_J_per_m2": 1.41, "shortest_distance_across_A": 1.76, "interface_dipole_eV": 1.4, "alignment": "staggered (type II), with the lower conduction edge in SrZrO₃ and the higher valence edge in CuAlTe₂"}, "standard_errors": {}, "definitions": {"valence_offset_eV": "The film's valence edge less the substrate's.", "conduction_offset_eV": "The film's conduction edge less the substrate's.", "work_of_separation_J_per_m2": "The energy to part the interface into two relaxed slabs, with the film still strained.", "shortest_distance_across_A": "The shortest distance between an atom of the substrate and one of the film.", "interface_dipole_eV": "How far joining raises the film's levels against the substrate's, from where a common vacuum level puts them."}, "search": ["the learned potential PET-MAD, with D3's dispersion, relaxed 32 placings, and has a work of separation of 1.39 J/m² for this one", "SrZrO₃ ends, before relaxing and in one cell of its face, in O, SrZrO at 1.5 Å, O₂ at 2.9 Å (the cut goes through a plane of O₂, and leaves it partly filled, with O)", "CuAlTe₂ ends, before relaxing and in one cell of its face, in CuAlTe₂, CuAlTe₂ at 2.2 Å"], "other_endings": [], "bonding": "shortest distance across 1.76 Å (Al–O, the film's atom first); contacts within 1.17 times their covalent radii and 0.7 Å of both atoms' shortest: Al–O 2.1 per nm² at 1.76 Å, Cu–O 2.1 per nm² at 2.00 Å, Te–Sr 4.1 per nm² at 3.33–3.41 Å, Te–Zr 4.1 per nm² at 3.62–3.63 Å", "structure": {"cell_A": [[4.14, 5.855, 0.0], [-4.14, 5.855, 0.0], [0.0, 0.0, 53.76]], "symbols": "O Sr Zr O O O Sr Zr O O O Sr Zr O O O Sr Zr O O O Sr Zr O O O Sr Zr O O O Sr Zr O O O Sr Zr O O O Sr Zr O O O Sr Zr O O O Sr Zr O O O Sr Zr O O O Sr Zr O O O Sr Zr O O Te Cu Al Te Te Cu Al Te Te Cu Al Te Te Cu Al Te Te Cu Al Te Te Cu Al Te Te Cu Al Te Te Cu Al Te Te Cu Al Te", "substrate_atoms": 70, "positions_from_the_learned_potential_A": [[2.07, 4.83, 7.43], [0.0, 0.12, 8.29], [2.07, 3.13, 8.35], [0.0, 2.68, 8.14], [-2.07, 7.02, 9.51], [2.07, 4.01, 10.11], [-0.0, 3.08, 11.39], [-2.07, 5.89, 11.18], [0.0, 11.62, 11.22], [2.07, 4.39, 12.7], [-2.07, 7.32, 12.7], [0.0, 0.0, 14.16], [2.07, 2.93, 14.16], [0.0, 2.93, 14.16], [-2.07, 7.32, 15.63], [2.07, 4.39, 15.63], [-0.0, 2.93, 17.09], [-2.07, 5.85, 17.09], [0.0, 0.0, 17.09], [2.07, 4.39, 18.55], [-2.07, 7.32, 18.55], [0.0, 0.0, 20.02], [2.07, 2.93, 20.02], [-0.0, 2.93, 20.02], [-2.07, 7.32, 21.48], [2.07, 4.39, 21.48], [0.01, 3.08, 22.76], [-2.09, 5.85, 22.98], [0.0, 11.7, 22.86], [2.17, 3.98, 24.02], [-2.14, 6.73, 24.86], [-0.02, 11.34, 25.89], [-2.1, 8.7, 25.68], [-0.01, 3.0, 25.28], [2.06, 4.47, 26.82], [-2.07, 4.83, 7.43], [0.0, 5.97, 8.29], [-2.07, 3.13, 8.35], [0.0, 8.53, 8.14], [2.07, 7.02, 9.51], [-2.07, 4.01, 10.11], [-0.0, 8.93, 11.39], [2.07, 5.89, 11.18], [0.0, 5.76, 11.22], [-2.07, 4.39, 12.7], [2.07, 7.32, 12.7], [0.0, 5.85, 14.16], [2.07, 8.78, 14.16], [0.0, 8.78, 14.16], [2.07, 7.32, 15.63], [-2.07, 4.39, 15.63], [-0.0, 8.78, 17.09], [2.07, 5.85, 17.09], [0.0, 5.85, 17.09], [-2.07, 4.39, 18.55], [2.07, 7.32, 18.55], [0.0, 5.85, 20.02], [2.07, 8.78, 20.02], [-0.0, 8.78, 20.02], [2.07, 7.32, 21.48], [-2.07, 4.39, 21.48], [-0.01, 8.89, 22.77], [2.08, 5.83, 22.96], [0.0, 5.8, 23.0], [-2.17, 3.99, 24.05], [2.13, 6.75, 24.83], [0.02, 5.62, 25.89], [2.09, 8.64, 25.6], [0.01, 8.58, 25.45], [-2.1, 4.3, 27.05], [-0.11, 1.74, 45.95], [2.04, 2.89, 45.19], [1.81, 8.63, 45.13], [-0.17, 7.66, 46.33], [1.95, 4.88, 43.68], [0.07, 6.69, 43.97], [0.01, 0.43, 43.72], [-1.95, 4.88, 43.66], [-0.02, 7.79, 41.6], [-2.1, 3.45, 41.56], [1.99, 3.43, 41.53], [-0.09, 1.88, 41.52], [-2.15, 4.85, 39.41], [-0.05, 0.51, 39.38], [-0.04, 6.35, 39.38], [2.07, 4.83, 39.34], [-0.0, 1.91, 37.25], [2.02, 3.44, 37.2], [-2.11, 3.43, 37.21], [-0.08, 7.78, 37.18], [1.99, 4.85, 35.07], [-0.05, 6.37, 35.04], [-0.04, 0.5, 35.04], [-2.07, 4.83, 35.0], [0.01, 7.79, 32.94], [-2.09, 3.44, 32.87], [2.03, 3.44, 32.87], [-0.07, 1.91, 32.83], [-2.17, 4.9, 30.79], [-0.08, 0.57, 30.64], [-0.02, 6.35, 30.76], [2.07, 4.82, 30.65], [-0.04, 1.82, 28.43], [1.98, 3.4, 28.5], [-2.02, 3.51, 28.62], [-0.04, 7.76, 28.58]], "relaxed_positions_A": [[2.07, 4.83, 7.43], [0.0, 0.12, 8.29], [2.07, 3.13, 8.35], [0.0, 2.68, 8.14], [-2.07, 7.02, 9.51], [2.07, 4.01, 10.11], [-0.0, 3.08, 11.39], [-2.07, 5.89, 11.18], [0.0, 11.62, 11.22], [2.07, 4.39, 12.7], [-2.07, 7.32, 12.7], [0.0, 0.0, 14.16], [2.07, 2.93, 14.16], [0.0, 2.93, 14.16], [-2.07, 7.32, 15.63], [2.07, 4.39, 15.63], [0.0, 2.93, 17.09], [-2.07, 5.85, 17.09], [0.0, 0.0, 17.09], [2.07, 4.39, 18.55], [-2.07, 7.32, 18.55], [0.0, 0.0, 20.02], [2.07, 2.93, 20.02], [0.0, 2.93, 20.02], [-2.07, 7.32, 21.48], [2.07, 4.39, 21.48], [0.01, 3.07, 22.76], [-2.09, 5.84, 23.0], [-0.0, 11.74, 22.84], [2.16, 3.97, 24.01], [-2.13, 6.71, 24.87], [-0.01, 11.32, 25.93], [-2.1, 8.7, 25.67], [-0.01, 2.98, 25.27], [2.06, 4.45, 26.83], [-2.07, 4.83, 7.43], [0.0, 5.97, 8.29], [-2.07, 3.13, 8.35], [0.0, 8.53, 8.14], [2.07, 7.02, 9.51], [-2.07, 4.01, 10.11], [-0.0, 8.93, 11.39], [2.07, 5.89, 11.18], [0.0, 5.76, 11.22], [-2.07, 4.39, 12.7], [2.07, 7.32, 12.7], [0.0, 5.85, 14.16], [2.07, 8.78, 14.16], [0.0, 8.78, 14.16], [2.07, 7.32, 15.63], [-2.07, 4.39, 15.63], [0.0, 8.78, 17.09], [2.07, 5.85, 17.09], [0.0, 5.85, 17.09], [-2.07, 4.39, 18.55], [2.07, 7.32, 18.55], [0.0, 5.85, 20.02], [2.07, 8.78, 20.02], [0.0, 8.78, 20.02], [2.07, 7.32, 21.48], [-2.07, 4.39, 21.48], [-0.01, 8.87, 22.77], [2.09, 5.82, 22.98], [0.0, 5.84, 22.96], [-2.17, 3.99, 24.04], [2.13, 6.73, 24.85], [0.02, 5.6, 25.92], [2.09, 8.63, 25.6], [0.01, 8.59, 25.42], [-2.09, 4.28, 27.06], [-0.1, 1.73, 45.97], [2.04, 2.88, 45.22], [1.81, 8.62, 45.16], [-0.16, 7.65, 46.35], [1.96, 4.87, 43.71], [0.08, 6.68, 44.0], [0.01, 0.42, 43.75], [-1.95, 4.87, 43.69], [-0.01, 7.78, 41.63], [-2.1, 3.44, 41.58], [1.99, 3.42, 41.55], [-0.08, 1.87, 41.54], [-2.15, 4.84, 39.44], [-0.05, 0.5, 39.41], [-0.04, 6.34, 39.4], [2.07, 4.82, 39.37], [-0.0, 1.9, 37.27], [2.02, 3.43, 37.23], [-2.1, 3.42, 37.24], [-0.08, 7.77, 37.2], [1.99, 4.84, 35.1], [-0.05, 6.36, 35.07], [-0.04, 0.49, 35.06], [-2.07, 4.82, 35.03], [0.01, 7.77, 32.96], [-2.09, 3.42, 32.9], [2.02, 3.42, 32.89], [-0.08, 1.89, 32.84], [-2.17, 4.87, 30.8], [-0.07, 0.53, 30.67], [-0.03, 6.34, 30.78], [2.07, 4.81, 30.67], [-0.03, 1.79, 28.45], [1.98, 3.41, 28.53], [-2.01, 3.48, 28.62], [-0.03, 7.74, 28.58]], "largest_force_eV_per_A": 0.035}, "notes_on_the_results": {"warnings": ["SrZrO₃'s bare levels, and so the dipole, are those of its partly filled plane, and may be far from a real surface's. So may the line-up, where the crystals hardly bond."]}, "run_times": ["structure search with the learned potential PET-MAD and D3 (106 atoms): 263 s on 16 vCPUs (AMD EPYC).", "r²SCAN+rVV10 potentials and edges of a bulk crystal in our DFT code, 2 runs (5 to 8 atoms): 4 to 8 s each on 16 vCPUs (AMD EPYC).", "HSE06 band edges of a bulk crystal in our DFT code, 2 runs (5 to 8 atoms): 7 to 17 s each on 16 vCPUs (AMD EPYC).", "r²SCAN+rVV10 relaxation of a slab in our DFT code, 3 runs (36 to 106 atoms): 70 to 851 s each on 16 vCPUs (Intel Xeon).", "r²SCAN+rVV10 single point of a slab in our DFT code, 3 runs (36 to 106 atoms): 38 to 455 s each on 16 vCPUs (Intel Xeon)."]}